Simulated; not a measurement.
{"material": "amorphous Si₇₉Sc₂₁ oxynitride with 28% N", "family": "silicate, aluminate and oxynitride glasses", "design": {"Al": 0, "Mg": 0, "Sr": 0, "La": 0, "Y": 0, "Sc": 21, "Ta": 0, "Ti": 0, "nitrogen": 28}, "nominal_atomic_percent": {"Si": 29.67, "Sc": 7.89, "O": 44.96, "N": 17.48}, "method": "One small cell of this glass, which a learned potential quenched from the melt. r²SCAN in the DFT code relaxed the atoms without spin, in a cell whose volume the potential had set, and HSE06 was run on the result. A gap lies between a cell's highest filled and lowest empty levels at Γ, so tail and defect states count. The formation energy is from the elements' crystals and O₂ and N₂ molecules, with no correction. The quench is many orders of magnitude faster than any real melt's, and the glass has no hydrogen or pores, so a deposited film may be denser or lighter. This composition may crystallise, unmix or lose nitrogen when it is really melted.", "check_against_measurements": "None of these values has been checked against measurements.", "atoms_in_the_cell": {"N": 13, "O": 35, "Sc": 7, "Si": 22}, "shows_crystalline_order": false, "formation_energy_ev_per_atom": -2.504, "r2scan_gap_ev": 3.468, "hse06_gap_ev": 4.651, "relaxation": {"converged": true, "steps": 7, "energy_change_ev": -0.128, "largest_force_left_ev_per_angstrom": 0.039}, "structure_from_the_learned_potential": {"cubic_cell_side_angstrom": 9.967, "positions_angstrom": {"N": [[3.994, 3.323, 4.0], [4.81, 5.827, 2.565], [7.387, 1.141, 2.255], [4.407, 1.282, 1.858], [6.875, 2.227, 4.897], [0.803, 4.528, 3.134], [9.575, 1.989, 3.808], [2.97, 3.892, 1.416], [6.627, 5.534, 5.34], [9.937, 9.916, 1.715], [2.567, 6.782, 4.133], [7.501, 0.553, 7.244], [1.702, 7.481, 6.77]], "O": [[8.824, 2.776, 7.879], [3.993, 8.647, 2.699], [7.616, 9.013, 0.59], [2.706, 1.903, 5.902], [2.879, 6.667, 1.285], [9.283, 5.405, 8.005], [0.152, 9.905, 6.585], [7.571, 4.636, 9.763], [4.723, 5.019, 9.8], [8.246, 7.942, 6.347], [7.546, 7.294, 2.63], [5.63, 3.295, 1.883], [3.259, 9.163, 5.312], [8.988, 6.803, 0.34], [8.192, 9.823, 4.665], [0.398, 4.602, 0.365], [0.624, 8.902, 8.961], [1.889, 4.17, 6.038], [6.399, 6.916, 0.163], [2.465, 9.63, 0.783], [8.059, 4.31, 3.298], [6.471, 1.678, 9.782], [9.395, 3.962, 5.594], [9.865, 6.386, 4.802], [8.825, 1.16, 9.696], [6.443, 2.748, 7.547], [2.565, 9.926, 7.618], [0.51, 7.24, 2.479], [4.348, 6.929, 6.228], [1.4, 2.296, 8.43], [0.921, 2.315, 1.498], [2.137, 0.681, 3.159], [4.407, 4.257, 6.414], [4.943, 0.818, 6.483], [6.191, 5.606, 7.799]], "Sc": [[0.621, 2.423, 6.749], [7.746, 4.229, 6.858], [1.026, 8.11, 0.867], [7.922, 7.015, 4.563], [6.053, 4.333, 3.716], [0.655, 5.693, 6.541], [1.037, 0.963, 9.718]], "Si": [[9.087, 5.306, 9.617], [7.912, 1.319, 3.917], [4.007, 2.891, 2.406], [6.025, 1.743, 1.374], [1.27, 3.928, 1.585], [3.294, 0.04, 2.129], [1.236, 8.936, 7.465], [5.306, 5.633, 6.382], [6.194, 5.507, 9.418], [3.281, 3.47, 5.495], [8.411, 0.33, 1.117], [3.678, 7.048, 2.812], [6.375, 1.565, 6.369], [3.913, 5.313, 1.209], [3.403, 0.468, 6.304], [9.411, 3.746, 3.932], [8.484, 9.518, 6.295], [2.961, 7.577, 5.631], [7.668, 1.744, 8.547], [0.639, 1.155, 2.69], [7.62, 7.486, 1.058], [0.993, 6.222, 3.591]]}}, "structure_relaxed_by_dft": {"cubic_cell_side_angstrom": 9.967, "positions_angstrom": {"N": [[3.983, 3.307, 4.018], [4.839, 5.822, 2.588], [7.374, 1.144, 2.25], [4.394, 1.268, 1.864], [6.868, 2.261, 4.892], [0.819, 4.517, 3.152], [9.565, 1.99, 3.808], [2.98, 3.902, 1.437], [6.622, 5.517, 5.34], [9.918, 9.912, 1.742], [2.578, 6.791, 4.116], [7.479, 0.541, 7.224], [1.697, 7.496, 6.743]], "O": [[8.814, 2.75, 7.853], [4.017, 8.636, 2.697], [7.617, 9.007, 0.573], [2.677, 1.918, 5.912], [2.902, 6.656, 1.279], [9.337, 5.41, 8.028], [0.127, 9.931, 6.601], [7.57, 4.648, 9.721], [4.728, 4.994, 9.804], [8.286, 7.923, 6.318], [7.561, 7.323, 2.649], [5.608, 3.283, 1.893], [3.279, 9.183, 5.294], [8.967, 6.799, 0.346], [8.149, 9.833, 4.673], [0.386, 4.599, 0.402], [0.641, 8.908, 8.948], [1.883, 4.194, 6.043], [6.367, 6.904, 0.215], [2.457, 9.604, 0.797], [8.075, 4.307, 3.265], [6.451, 1.682, 9.781], [9.372, 3.984, 5.595], [9.892, 6.394, 4.776], [8.816, 1.145, 9.691], [6.448, 2.738, 7.547], [2.556, 9.936, 7.593], [0.545, 7.183, 2.429], [4.352, 6.952, 6.207], [1.397, 2.3, 8.471], [0.954, 2.309, 1.514], [2.141, 0.67, 3.167], [4.39, 4.285, 6.404], [4.93, 0.849, 6.452], [6.173, 5.628, 7.799]], "Sc": [[0.628, 2.445, 6.78], [7.753, 4.211, 6.883], [1.011, 8.12, 0.864], [7.923, 6.983, 4.563], [6.107, 4.287, 3.735], [0.652, 5.72, 6.524], [1.04, 0.96, 9.73]], "Si": [[9.092, 5.309, 9.633], [7.9, 1.328, 3.917], [4.0, 2.877, 2.426], [6.009, 1.743, 1.373], [1.287, 3.924, 1.604], [3.292, 0.016, 2.138], [1.231, 8.95, 7.445], [5.299, 5.65, 6.374], [6.189, 5.519, 9.416], [3.27, 3.479, 5.5], [8.401, 0.325, 1.12], [3.695, 7.041, 2.789], [6.369, 1.574, 6.359], [3.946, 5.307, 1.226], [3.397, 0.487, 6.292], [9.417, 3.753, 3.936], [8.474, 9.505, 6.282], [2.962, 7.597, 5.604], [7.656, 1.718, 8.536], [0.641, 1.15, 2.705], [7.608, 7.485, 1.077], [1.015, 6.212, 3.576]]}}, "run_times": ["a learned potential's quench at 7 K/ps in LAMMPS, 4 melts to a run, 4 runs (397 to 402 atoms): 3,613 to 6,089 s each on 4 vCPUs (AMD EPYC, Intel Xeon).", "a learned potential's quench of 6 small cells in LAMMPS (80 atoms): 269 s on 4 vCPUs (AMD EPYC).", "r²SCAN relaxation, 6 runs (77 to 80 atoms): 16 to 42 s each on 16 vCPUs (AMD EPYC, Intel Xeon).", "r²SCAN single point, 6 runs (77 to 80 atoms): 7 to 13 s each on 16 vCPUs (AMD EPYC).", "HSE06 single point, 6 runs (77 to 80 atoms): 14 to 35 s each on 16 vCPUs (AMD EPYC)."]}